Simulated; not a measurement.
{"formula": "BaHfH6", "space_group": "P2/c", "property": "orbital make-up of the electronic states", "method": {"name": "r²SCAN, with Löwdin's projections of the states", "program": "our DFT code", "known_error": "In our tests on 61 crystals, our DFT code and VASP agreed within 0.05 eV on a centre and 1 point on a share nine times in ten, but another choice of orbitals often changes a share by 10 to 60% of itself, and typically moves a centre by 0.1 eV, or by 0.3 for an early metal's d and 0.7 for a metal's p."}, "notes": ["Our DFT code projects the states on free atoms' orbitals, made orthogonal by Löwdin's method, and our own script averages over energy, so counts and shares are approximate.", "A shell's centre is the mean energy of the middle 80% of its filled states, over all its element's atoms, and its marks are the means around their 10% and 90% points. Its count includes its share of the bonds, so a formally empty shell has one too.", "Energies are from the valence-band top, and states are counted down to −12 eV, or −17 for Ba 5p and Hf 5d. A shell may have gaps between its marks, so its centre is a mean and needn't be a level. Weight in a distant band can pull a mark far out, and the centre too.", "The shares of the highest filled and the lowest empty state are means over any states that are degenerate with them. Those within 0.3 eV can differ, since a flatter band nearby can outweigh that state.", "The rest of the states lies in shells that aren't named, such as most elements' outer s, or in no orbital, as between the atoms. Most metals' empty p shells aren't projected on, so their neighbours' counts and shares take in part of that weight.", "The empty d shell of Ba is projected on for the shares, and not for the counts.", "The d shell of Ba is wide enough to take in part of the neighbours' states, so its weight in the filled states can be too high.", "These states are calculated without spin–orbit coupling, which would split Ba 5p and Hf 5d.", "The remaining notes are on the crystal's structure and ground state.", "The gap in r²SCAN is typically 20 to 30% too narrow, by our tests."], "values": {"filled_shells": {"Ba 5p": {"electrons_per_atom": 6.0, "centre_eV": -11.32, "lower_mark_eV": -11.9, "upper_mark_eV": -9.8}, "Hf 5d": {"electrons_per_atom": 2.8, "centre_eV": -1.49, "lower_mark_eV": -2.8, "upper_mark_eV": -0.5}, "H 1s": {"electrons_per_atom": 1.3, "centre_eV": -1.83, "lower_mark_eV": -4.4, "upper_mark_eV": -0.6}}, "shares_within_0.3_eV_of_the_valence_band_top_percent": {"H 1s": 68, "Hf 5d": 24, "Ba 5d": 6, "the rest": 3}, "shares_within_0.3_eV_of_the_conduction_band_bottom_percent": {"Hf 5d": 73, "Ba 5d": 20, "H 1s": 4, "the rest": 4}, "shares_of_the_highest_filled_state_percent": {"H 1s": 81, "Hf 5d": 14, "Ba 5d": 1, "the rest": 4}, "shares_of_the_lowest_empty_state_percent": {"Hf 5d": 61, "Ba 5d": 30, "H 1s": 5, "the rest": 3}}, "structure": {"cell": {"a": 6.761, "b": 4.352, "c": 6.878, "beta": 116.86}, "sites": [["Ba", "2e", 0, 0.1351, 0.25], ["Hf", "2f", 0.5, 0.51, 0.25], ["H", "4g", 0.1905, 0.3541, 0.6613], ["H", "4g", 0.3154, 0.1595, 0.1143], ["H", "4g", 0.3935, 0.3232, 0.4491]], "relaxed_in": "r²SCAN", "starting_structure": "a guess, made by putting other elements into another crystal's structure, and relaxing or resizing it with learned potentials"}, "ground_state": {"method": "r²SCAN", "program": "our DFT code", "energy_above_hull_meV_per_atom": 0, "magnetic_order": "none"}, "notes_on_the_results": {"notes": ["The highest energy at which Ba 5p holds most of the states is −10.77 eV, and the next band begins 0.40 eV above that."]}, "run_times": {"this_property": ["Our DFT code, r²SCAN single point with density of states, 2 runs (16 atoms, 96 k-points, 1,053-point k-mesh for the density of states): 25 to 35 s each on 16 vCPUs (Intel Xeon).", "Of these, the runs added for the analysis of the shells (methods run: r²SCAN) used 6.7 vCPU-minutes.", "Of these, the runs added for the analysis of the band edges (methods run: r²SCAN) used 9.3 vCPU-minutes.", "A calculation may also rest on runs that weren't added for it."]}}